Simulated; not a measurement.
{"reaction": "Hf(OH)F3 + H2O → Hf(OH)2F2 + HF", "what": "Protolysis in the gas: the OH of H2O takes the place of F on Hf, and that leaves with its H.", "about": "One reaction of two uncharged molecules in the gas. The first is a precursor for atomic layer or chemical vapour deposition, a fragment of one or the product of its earlier exchanges, and the other a co-reactant, etchant, by-product or radical that it may meet. Such reactions run where doses overlap, and are only analogues of those on a surface. The reaction was listed by rule, so the same pair may react faster in another way, and its molecules may never have been made. Each is taken as a monomer, though some, such as BH3 and many of Al's, dimerise. Formulas show which atoms are joined, and no multiple bonds.", "method": {"program": "PySCF 2.15.1, in Gaussian basis sets with density fitting. Elements beyond Kr have scalar-relativistic core potentials, and lighter ones no relativity.", "search": "The learned potential OrbMol-v2 searched each molecule's shapes, conformers and spins. It sought the path from random guesses with the bonds half made, and by drawing the free molecules together, and followed each saddle down on both sides. Isomers of one complex are taken to interconvert freely.", "structures": "The lowest few forms of each molecule and the lowest path's saddles were relaxed in ωB97X-D3(BJ), in def2-TZVP with def2-SVP on C and H. So were that path's intermediates, and the reactants' complex and the deepest one where the potential binds them by over 34 kJ/mol, in one whole spin. That functional also gave the harmonic vibrations (by finite differences), the dipoles, the Mayer bond orders and the Hirshfeld charges, whose free atoms are spherical, spin-restricted Hartree–Fock ones.", "energies": "Single points on those structures in def2-TZVPD, with no counterpoise correction. ωB97M-V is the main method, and each molecule has the spin that is lowest in it. Open shells are unrestricted, and so is a singlet saddle, pair's complex or molecule with a partly filled d shell, where ωB97X-D3(BJ) finds that lower. Those states were tested for stability only in that functional, from which the others start. The d⁰ molecules of Cr, Ru and Os were tested too, unless a doubt says otherwise, but are taken as open shells only where all four functionals prefer that by 8 kJ/mol or more, since exact exchange favours it. Other singlet molecules are restricted and untested. r²SCAN has no exact exchange, and usually puts barriers too low. Spin–orbit coupling is left out, but for the levels of free O, OH and halogen atoms, which are from separate first-order PBE0 runs in our DFT code.", "CCSD(T)": "On restricted Hartree–Fock orbitals with a frozen core, in def2-TZVPP, plus MP2's change on going to def2-QZVPP. It isn't extrapolated to a complete basis. Transition metals' outer s and p shells, and the d shells of Ga to Br and In to I, are correlated in these valence bases with no counterpoise correction, which overbinds their saddles and complexes (by up to 26 kJ/mol, or 39%, in a few tests in MP2).", "thermal_terms": "Ideal gases at 1 bar, of rigid rotors with unscaled harmonic vibrations, each in one conformer. The entropy of modes under about 100 cm⁻¹ is damped by Grimme's formula. All the methods share these terms.", "rates": "Transition-state theory from the free reactants over each saddle, with Eckart's tunnelling. That is in series with their meeting, as hard spheres 5 Å across, and with the products' parting, by detailed balance with such a meeting (or for a single product, with its falling apart at kT/h). They're forward rates, in the limit of high pressure, with any complex in a steady state. An error of 10 kJ/mol changes one eightfold at 300 °C. The shared entropies' error can be tenfold too, and isn't in the spread."}, "known_errors": ["Against measurements on small molecules, ωB97M-V missed three of our five marks. Its reaction enthalpies are off by 7 kJ/mol on average (8%) in 27 cases with no transition metal, which passed, and by 20 (24%) in 14 with one, which missed. Its 16 rates of abstraction are off threefold on average, which passed. Its 12 other rates are off twentyfold, and their changes between like cases by 106%, which missed. The worst are its only two of transition metals: Ti(NMe2)4 with NH3 is ten million times too slow, for no known reason, and Fe(CO)4 with H2, which changes spin, 20,000 times too fast. Its 20 activation energies are off by 7 kJ/mol (42%), which missed. In that order CCSD(T), which lacks that Ti case, is off by 6%, 16%, elevenfold, eightfold and 21%. Four more cases have no calculated rate. Nearly all the rates are of silanes and germanes, and none is of Mo, W, Ru, Rh or Ir, nor of an exchange between centres, a silylation, an addition to an oxo or a transfer of O.", "In 47 random cases with a rate, most of them small, a separate search from other random starts gave one over ten times higher in 1 (2%), by 300,000 times, and over ten times lower in 2.", "DFT refines only the potential's lowest saddle for a stage, unless that fails. "], "molecules": {"Hf(OH)F3": {"spin": "singlet", "reacting_bonds": ["Hf–F 1.91 Å, order 0.96"], "charges_e": ["Hf +1.01"], "dipole_D": 2.73, "symmetry_number": 3}, "H2O": {"spin": "singlet", "reacting_bonds": ["H–O 0.96 Å, order 1.00"], "dipole_D": 2.05, "symmetry_number": 2}, "Hf(OH)2F2": {"spin": "singlet", "reacting_bonds": ["Hf–O 1.92 Å, order 1.02"], "charges_e": ["Hf +0.96"], "dipole_D": 3.29, "symmetry_number": 2}, "HF": {"spin": "singlet", "reacting_bonds": ["H–F 0.93 Å, order 0.97"], "dipole_D": 1.9, "symmetry_number": 1}}, "reaction_enthalpy_at_298_K_kJ_mol": {"ωB97M-V": 44.7, "PW6B95-D3(BJ)": 45.0, "PBE0-D3(BJ)": 45.6, "r²SCAN-D4": 49.7, "CCSD(T)": 42.1, "range": "7.6 kJ/mol, 17% of their mean size", "signs": "agree"}, "of_which_zero_point_kJ_mol": -4.5, "reaction_entropy_at_298_K_J_mol_K": 3.3, "ωB97M-V_reaction_free_energy_at_1_bar_kJ_mol": {"100 °C": 43.4, "200 °C": 42.7, "300 °C": 41.8, "400 °C": 40.8}, "paths": [{"whole_spin": "singlet", "tries": 224, "path": "The lowest that one search found. A lower one may exist.", "another_search": "Those tries were in two searches, and the other's path is 0.6 powers of ten slower at 300 °C in ωB97M-V.", "stages": [{"no_barrier": "On the potential the free products can fall together into the reactants' complex with no barrier. ωB97X-D3(BJ) single points at 21 places on that approach, from +0 to -128 kJ/mol over those molecules in their lowest spins, show none over 4 kJ/mol, though one between two of them wouldn't show, and that functional and basis tend to bind more than ωB97M-V does."}], "lowest_complexes_found": [{"what": "the reactants' complex", "enthalpy_over_the_free_reactants_at_298_K_kJ_mol": {"ωB97M-V": -68.7, "PW6B95-D3(BJ)": -64.7, "PBE0-D3(BJ)": -63.2, "r²SCAN-D4": -69.0, "range": "5.8 kJ/mol, 9% of their mean size", "signs": "agree"}, "entropy_at_298_K_J_mol_K": -131.7, "parting": ["Hf–F 1.94 Å, order 0.88", "H–O 0.97 Å, order 0.96"], "forming": ["Hf–O 2.38 Å, order 0.29", "H–F 2.43 Å, order 0.00"], "charge_on_the_first_reactants_atoms_e": -0.22}]}], "rates": {"no_saddle": "The methods enter only by the reaction's free energy, so their agreement says nothing of the rate's error.", "°C": [100, 200, 300, 400], "log10_rate_constant_cm3_per_molecule_and_s": {"ωB97M-V": [-15.4, -14.0, -13.0, -12.3], "PW6B95-D3(BJ)": [-15.4, -14.0, -13.0, -12.3], "PBE0-D3(BJ)": [-15.5, -14.1, -13.1, -12.4], "r²SCAN-D4": [-16.1, -14.5, -13.5, -12.7], "CCSD(T)": [-15.0, -13.7, -12.8, -12.1], "range": [1.1, 0.8, 0.7, 0.6]}, "ωB97M-V_log10_chance_per_collision": [-6.1, -4.7, -3.8, -3.2], "ωB97M-V_limited_at_300_°C_by": "the products' parting, so this is only a ceiling, and the need to line up can make the real rate far lower"}, "run_times": ["search over shapes, conformers and spins, with the learned potential OrbMol-v2, 4 runs (2 to 7 atoms): 12 to 32 s each on 4 vCPUs (AMD EPYC, Intel Xeon).", "ωB97X-D3(BJ) relaxations and vibrations, and single points in four functionals, in PySCF, 2 runs (6 to 7 atoms): 131 to 187 s each on 8 vCPUs (AMD EPYC).", "ωB97X-D3(BJ) relaxations and vibrations, and single points in four functionals, in PySCF, 2 runs (2 to 3 atoms): 10 to 18 s each on 4 vCPUs (AMD EPYC).", "search for a reaction's path, with the learned potential OrbMol-v2, 2 runs (9 atoms): 203 to 330 s each on 16 vCPUs (AMD EPYC).", "ωB97X-D3(BJ) saddle search and vibrations, and single points in four functionals, in PySCF (9 atoms): 997 s on 8 vCPUs (AMD EPYC).", "ωB97X-D3(BJ) relaxation of a complex, its vibrations, and single points in four functionals, in PySCF, 2 runs (9 atoms): 316 to 497 s each on 8 vCPUs (AMD EPYC, Intel Xeon).", "CCSD(T) in a triple-zeta basis, and MP2 in that and a quadruple-zeta one, in PySCF (9 atoms): 826 s on 16 vCPUs (Intel Xeon).", "ωB97X-D3(BJ) single points along a path, in PySCF (9 atoms): 181 s on 8 vCPUs (AMD EPYC).", "CCSD(T) in a triple-zeta basis, and MP2 in that and a quadruple-zeta one, in PySCF, 2 runs (6 to 7 atoms): 201 to 258 s each on 8 vCPUs (AMD EPYC).", "CCSD(T) in a triple-zeta basis, and MP2 in that and a quadruple-zeta one, in PySCF, 2 runs (2 to 3 atoms): 4 to 5 s each on 4 vCPUs (AMD EPYC)."]}